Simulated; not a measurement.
{"material": "I4/mmm WSi₂(101) on I4/mmm Ba₂ZrO₄(001)", "family": "metals on semiconductors and insulators", "design": {"substrate": "Ba2ZrO4", "film": "WSi2", "fit": 1}, "method": "One abrupt interface between two stoichiometric slabs in vacuum, at 0 K, with the film strained to the substrate. Indices are on the axes of each space group's standard setting. Each crystal was relaxed beforehand in r²SCAN+rVV10 in VASP. The learned potential PET-MAD ranked its faces and endings, and with D3 chose the arrangement, and but for magnetic metals and some other magnets set the film's thinning and inner displacements and each slab's far face, which DFT holds as they are. r²SCAN+rVV10 in our DFT code (PAW, 480 eV, dipole correction) relaxed up to 6 Å on each side of the interface, and the same atoms of each slab alone, for up to three pairs of endings. The values are those of the pair with the highest work of separation less the cost of its two cuts, which is the potential's less what the bare slabs gain in DFT. Band edges are those of the unstrained bulk crystals in HSE06, plus any spin–orbit shift from r²SCAN in VASP, lined up by the atoms' potentials in each slab's middle, and followed to the interface along any field there.", "check_against_measurements": {"summary": "The barriers were compared with published measurements on 249 pairs, whatever face was measured and with a pair's two barriers related by its measured gap, and were 0.45 eV off for electrons and 0.53 for holes (root mean square), with the largest misses on wide gaps. Their differences between two substrates under one metal beat predicting none, though for electrons only narrowly without the gaps of over 5 eV, but those between two metals on one substrate didn't: they were 0.44 eV off against 0.38, though 70% of those measured at 0.2 eV or more had the right sign. The works were compared with those of 62 pairs, mostly from liquid drops on ceramics or glass and then raised by 28% (the median by which the solid metals' calculated surface energies exceed their liquids' measured surface tensions), and were 0.76 J/m² too high on average, most of all on nitrides, SiC and diamond, and their differences were worse than predicting none (1.04 against 0.54 J/m²). The dipole is unchecked. Where two metals' barriers were calculated to differ by 0.65 eV or more, the measured difference was typically a third of that, so a ranking of metals is the calculation's, and may not hold in real contacts. The 25 electron barriers that were calculated at 0.6 eV or less, with 1.5 eV or more for holes, were 0.5 eV too low on average. About a fifth of the library was added after this comparison: most of its magnets, ordered alloys and semimetals, every crystal of over 24 atoms, and those with Pr, Nd or a noble gas. Eleven electron barriers with those metals, seven of them Cr's, were then 0.77 eV off, or 0.43 without Cr on BN, which was 2.2 eV too low. Three more were stopped unfinished.", "properties": {"electron barrier": {"bar": "missed, with an error in a change of substrate of 0.63 eV, against a bar of 0.40 and 1.31 for predicting no change", "least_change_taken_as_resolved": "0.65 eV"}, "hole barrier": {"bar": "missed, with an error in a change of substrate of 0.80 eV, against a bar of 0.40 and 1.71 for predicting no change", "least_change_taken_as_resolved": "0.8 eV"}}, "failed": {"a barrier's change between two metals on one substrate": "an error of 0.44 eV, against a bar of 0.40 and 0.38 for predicting no change", "work of separation": "an error in a change of 1.04 J/m², against a bar of 0.45 and 0.54 for predicting no change"}}, "known_limit": "Against measurements of liquid metals on crystals with a gap, this method's works of separation did worse than predicting no change. They are those of ideal, clean faces, and can be many times the measured ones, above all on diamond, SiC and nitrides. Our DFT code often warns that a k-mesh, which is shifted off Γ, lacks the crystal's symmetry. For 107 bulk crystals with that warning, the HSE06 gaps were within 0.1 eV of VASP's. Its effect on the slabs is untested.", "warnings": ["Nothing tests how far the two crystals would react in time, or whether this interface could be grown. Other faces, endings or oxygen contents can give very different values."], "substrate": {"formula": "Ba2ZrO4", "space_group": "I4/mmm", "lattice_lengths_A": [4.182, 4.182, 13.431], "face": "(001)", "cells_in_the_ending": 1, "outer_planes_before_relaxing": "BaO, ZrO₂ at 2.1 Å", "on_the_relaxed_bare_face": "each element's outermost atom lies at a depth of 0.0 Å for O, 0.1 Å for Ba and 2.1 Å for Zr", "hse06_gap_eV": 4.61, "r2scan_rvv10_gap_without_spin_orbit_coupling_eV": 3.61, "spin_orbit_coupling_included": true, "bare_ionisation_energy_eV": 4.76, "bare_electron_affinity_eV": 0.15}, "film": {"formula": "WSi2", "space_group": "I4/mmm", "lattice_lengths_A": [3.204, 3.204, 7.795], "face": "(101)", "cells_in_the_ending": 1, "outer_planes_before_relaxing": "Si, W at 1.0 Å, Si at 2.0 Å, Si at 3.0 Å", "on_the_relaxed_bare_face": "each element's outermost atom lies at a depth of 0.0 Å for Si and 0.9 Å for W", "note": "The lattice lengths are the unstrained crystal's, and the bare levels the strained film's.", "bare_work_function_eV": 5.2}, "fit": "5 cells of WSi₂(101) on 4 of Ba₂ZrO₄(001), with [10-1] along [010], in 69.9 Å² and 144 atoms; the film is strained by +4.4% and −0.8% in the plane and −0.8% along its normal", "values": {"electron_barrier_eV": 0.79, "hole_barrier_eV": 3.82, "work_of_separation_J_per_m2": 1.35, "shortest_distance_across_A": 1.78, "interface_dipole_eV": 4.26}, "standard_errors": {}, "definitions": {"electron_barrier_eV": "The substrate's conduction edge less the Fermi level.", "hole_barrier_eV": "The Fermi level less the substrate's valence edge.", "work_of_separation_J_per_m2": "The energy to part the interface into two relaxed slabs, with the film still strained.", "shortest_distance_across_A": "The shortest distance between an atom of the substrate and one of the film.", "interface_dipole_eV": "How far joining raises the film's levels against the substrate's, from where a common vacuum level puts them."}, "search": ["the learned potential PET-MAD, with D3's dispersion, relaxed 32 placings, and has a work of separation of 1.51 J/m² for this one", "Ba₂ZrO₄ ends, before relaxing and in one cell of its face, in BaO, ZrO₂ at 2.1 Å", "WSi₂ ends, before relaxing and in one cell of its face, in Si, W at 1.0 Å, Si at 2.0 Å, Si at 3.0 Å"], "other_endings": [], "bonding": "shortest distance across 1.78 Å (Si–O, the film's atom first); contacts within 1.17 times their covalent radii and 0.7 Å of both atoms' shortest: Si–O 4.3 per nm² at 1.78–1.81 Å, Si–Ba 5.7 per nm² at 3.25–3.32 Å, W–Ba 8.6 per nm² at 3.41–3.86 Å", "structure": {"cell_A": [[-8.363, 0.0, 0.0], [-4.182, -8.363, 0.0], [0.0, 0.0, 44.8]], "symbols": "O Ba Zr O O Ba O O Ba Zr O O Ba O O Ba Zr O O Ba O O Ba Zr O O Ba O O Ba Zr O O Ba O O Ba Zr O O Ba O O Ba Zr O O Ba O O Ba Zr O O Ba O O Ba Zr O O Ba O O Ba Zr O O Ba O O Ba Zr O O Ba O O Ba Zr O O Ba O Si W Si Si W Si Si W Si Si W Si Si W Si Si W Si Si W Si Si W Si Si W Si Si W Si Si W Si Si W Si Si W Si Si W Si Si W Si Si W Si Si W Si Si W Si Si W Si Si W Si", "substrate_atoms": 84, "positions_from_the_learned_potential_A": [[-8.37, -4.18, 7.24], [-6.27, -2.09, 7.36], [-8.37, -4.18, 9.3], [-6.28, -4.18, 9.31], [-8.37, -2.09, 9.31], [-6.28, -2.09, 11.31], [-8.37, -4.17, 11.45], [-6.27, -2.09, 13.92], [-8.36, -4.18, 14.05], [-6.27, -2.09, 16.04], [-8.36, -2.09, 16.04], [-6.27, -4.18, 16.04], [-8.36, -4.18, 18.02], [-6.27, -2.09, 18.15], [-8.35, -4.18, 20.59], [-6.29, -2.1, 20.75], [-8.36, -4.18, 22.74], [-6.25, -4.19, 22.73], [-8.35, -2.05, 22.77], [-6.28, -2.2, 24.79], [-8.45, -4.19, 24.7], [-4.19, -4.18, 7.24], [-2.09, -2.09, 7.36], [-4.18, -4.18, 9.3], [-2.1, -4.18, 9.31], [-4.19, -2.09, 9.31], [-2.09, -2.09, 11.31], [-4.19, -4.17, 11.45], [-2.09, -2.09, 13.92], [-4.18, -4.18, 14.05], [-2.09, -2.09, 16.04], [-4.18, -2.09, 16.04], [-2.09, -4.18, 16.04], [-4.18, -4.18, 18.02], [-2.09, -2.09, 18.15], [-4.21, -4.18, 20.65], [-2.06, -2.1, 20.75], [-4.17, -4.18, 22.67], [-2.11, -4.19, 22.66], [-4.17, -2.11, 22.76], [-2.05, -2.14, 24.73], [-4.13, -4.18, 25.0], [-8.37, -8.36, 7.24], [-6.27, -6.27, 7.36], [-8.37, -8.36, 9.3], [-2.1, -0.0, 9.31], [-8.37, -6.27, 9.31], [-6.28, -6.27, 11.31], [-8.37, -8.36, 11.45], [-6.27, -6.27, 13.92], [-4.18, 0.0, 14.05], [-6.27, -6.27, 16.04], [-8.36, -6.27, 16.04], [-2.09, 0.0, 16.04], [-4.18, 0.0, 18.02], [-6.27, -6.27, 18.15], [-4.19, -0.04, 20.71], [-6.29, -6.27, 20.75], [-4.18, -0.03, 22.75], [-2.09, -0.0, 22.84], [-8.35, -6.32, 22.76], [-6.28, -6.16, 24.79], [-4.21, -0.27, 25.01], [-4.19, -8.36, 7.24], [-10.45, -6.27, 7.36], [-4.18, -8.36, 9.3], [-6.28, -0.0, 9.31], [-4.19, -6.27, 9.31], [-10.46, -6.27, 11.31], [-4.19, -8.36, 11.45], [-10.45, -6.27, 13.92], [0.0, 0.0, 14.05], [-10.45, -6.27, 16.04], [-4.18, -6.27, 16.04], [-6.27, 0.0, 16.04], [0.0, 0.0, 18.02], [-10.45, -6.27, 18.15], [-4.18, -8.33, 20.71], [-10.43, -6.27, 20.75], [-4.18, -8.34, 22.76], [-6.27, -0.0, 22.84], [-4.17, -6.25, 22.76], [-10.41, -6.22, 24.73], [-4.21, -8.09, 25.01], [-5.54, -4.18, 37.56], [-3.09, -4.18, 36.69], [-4.85, -2.5, 35.8], [-6.65, -4.17, 34.82], [-4.24, -4.17, 33.79], [-6.02, -2.5, 32.84], [-3.65, -2.5, 31.85], [-5.42, -4.18, 30.9], [-3.05, -4.18, 29.87], [-4.79, -2.48, 28.77], [-10.74, -5.84, 28.05], [-4.06, -4.18, 26.79], [-1.36, -2.5, 37.56], [-7.27, -2.5, 36.69], [-0.67, -0.83, 35.8], [-2.47, -2.5, 34.82], [-8.43, -2.5, 33.79], [-1.84, -0.83, 32.84], [-7.83, -0.83, 31.86], [-9.61, -2.51, 30.93], [-7.17, -2.5, 29.9], [-0.63, -0.82, 28.95], [-6.56, -4.18, 28.06], [-8.3, -2.53, 27.29], [-5.54, -0.83, 37.56], [-3.09, -0.83, 36.69], [-9.03, -7.52, 35.8], [-6.65, -0.83, 34.82], [-4.24, -0.83, 33.79], [-10.2, -7.52, 32.84], [-7.83, -7.52, 31.86], [-5.42, -0.83, 30.91], [-3.03, -0.84, 29.87], [-8.99, -7.54, 28.95], [-2.37, -2.52, 28.05], [-4.2, -0.44, 26.76], [-5.54, -7.52, 37.56], [-11.45, -7.52, 36.69], [-4.85, -5.85, 35.8], [-6.65, -7.52, 34.82], [-4.24, -7.52, 33.79], [-6.02, -5.85, 32.84], [-3.65, -5.85, 31.85], [-5.42, -7.53, 30.9], [-11.39, -7.51, 29.87], [-4.79, -5.88, 28.77], [-6.57, -0.81, 28.03], [-4.2, -7.92, 26.76], [-9.72, -5.85, 37.56], [-7.27, -5.85, 36.69], [-9.03, -4.17, 35.8], [-10.83, -5.84, 34.82], [-8.43, -5.85, 33.79], [-10.2, -4.17, 32.84], [-7.82, -4.18, 31.87], [-9.61, -5.84, 30.93], [-7.17, -5.85, 29.91], [-9.01, -4.18, 28.96], [-6.56, -7.55, 28.03], [-8.3, -5.83, 27.29]], "relaxed_positions_A": [[-8.37, -4.18, 7.24], [-6.27, -2.09, 7.36], [-8.37, -4.18, 9.3], [-6.28, -4.18, 9.31], [-8.37, -2.09, 9.31], [-6.28, -2.09, 11.31], [-8.37, -4.17, 11.45], [-6.27, -2.09, 13.92], [-8.36, -4.18, 14.05], [-6.27, -2.09, 16.04], [-8.36, -2.09, 16.04], [-6.27, -4.18, 16.04], [-8.36, -4.18, 18.02], [-6.27, -2.09, 18.15], [-8.34, -4.18, 20.55], [-6.27, -2.08, 20.79], [-8.34, -4.18, 22.71], [-6.24, -4.18, 22.71], [-8.32, -2.05, 22.74], [-6.26, -2.2, 24.81], [-8.46, -4.18, 24.65], [-4.19, -4.18, 7.24], [-2.09, -2.09, 7.36], [-4.18, -4.18, 9.3], [-2.1, -4.18, 9.31], [-4.19, -2.09, 9.31], [-2.09, -2.09, 11.31], [-4.19, -4.17, 11.45], [-2.09, -2.09, 13.92], [-4.18, -4.18, 14.05], [-2.09, -2.09, 16.04], [-4.18, -2.09, 16.04], [-2.09, -4.18, 16.04], [-4.18, -4.18, 18.02], [-2.09, -2.09, 18.15], [-4.2, -4.18, 20.62], [-2.06, -2.08, 20.78], [-4.16, -4.18, 22.67], [-2.09, -4.18, 22.62], [-4.17, -2.11, 22.73], [-2.03, -2.17, 24.71], [-4.11, -4.18, 24.97], [-8.37, -8.36, 7.24], [-6.27, -6.27, 7.36], [-8.37, -8.36, 9.3], [-2.1, -0.0, 9.31], [-8.37, -6.27, 9.31], [-6.28, -6.27, 11.31], [-8.37, -8.36, 11.45], [-6.27, -6.27, 13.92], [-4.18, 0.0, 14.05], [-6.27, -6.27, 16.04], [-8.36, -6.27, 16.04], [-2.09, 0.0, 16.04], [-4.18, 0.0, 18.02], [-6.27, -6.27, 18.15], [-4.16, -0.04, 20.69], [-6.27, -6.28, 20.79], [-4.16, -0.03, 22.77], [-2.07, -0.01, 22.83], [-8.32, -6.32, 22.74], [-6.26, -6.17, 24.81], [-4.18, -0.3, 25.01], [-4.19, -8.36, 7.24], [-10.45, -6.27, 7.36], [-4.18, -8.36, 9.3], [-6.28, -0.0, 9.31], [-4.19, -6.27, 9.31], [-10.46, -6.27, 11.31], [-4.19, -8.36, 11.45], [-10.45, -6.27, 13.92], [0.0, 0.0, 14.05], [-10.45, -6.27, 16.04], [-4.18, -6.27, 16.04], [-6.27, 0.0, 16.04], [0.0, 0.0, 18.02], [-10.45, -6.27, 18.15], [-4.16, -8.32, 20.69], [-10.42, -6.28, 20.78], [-4.16, -8.33, 22.77], [-6.25, 0.01, 22.83], [-4.17, -6.25, 22.73], [-10.4, -6.19, 24.71], [-4.18, -8.06, 25.01], [-5.62, -4.18, 37.57], [-3.17, -4.18, 36.7], [-4.93, -2.51, 35.81], [-6.73, -4.18, 34.83], [-4.33, -4.18, 33.8], [-6.1, -2.51, 32.85], [-3.72, -2.51, 31.86], [-5.48, -4.18, 30.93], [-3.09, -4.18, 29.88], [-4.83, -2.5, 28.86], [-10.77, -5.86, 28.08], [-4.06, -4.18, 26.78], [-1.44, -2.51, 37.57], [-7.35, -2.51, 36.7], [-0.75, -0.83, 35.81], [-2.55, -2.5, 34.83], [-8.51, -2.51, 33.8], [-1.92, -0.83, 32.85], [-7.9, -0.83, 31.88], [-9.67, -2.5, 30.95], [-7.24, -2.5, 29.94], [-0.67, -0.82, 28.95], [-6.59, -4.18, 28.11], [-8.34, -2.54, 27.29], [-5.62, -0.84, 37.57], [-3.17, -0.84, 36.7], [-9.11, -7.52, 35.81], [-6.73, -0.83, 34.83], [-4.33, -0.83, 33.8], [-10.29, -7.52, 32.85], [-7.9, -7.53, 31.88], [-5.48, -0.83, 30.94], [-3.08, -0.84, 29.89], [-9.04, -7.54, 28.95], [-2.41, -2.51, 28.08], [-4.15, -0.52, 26.78], [-5.62, -7.53, 37.57], [-11.54, -7.53, 36.7], [-4.93, -5.85, 35.81], [-6.73, -7.52, 34.83], [-4.33, -7.52, 33.8], [-6.1, -5.85, 32.85], [-3.72, -5.85, 31.86], [-5.48, -7.52, 30.94], [-11.44, -7.51, 29.89], [-4.83, -5.86, 28.85], [-6.6, -0.83, 28.09], [-4.15, -7.84, 26.78], [-9.81, -5.85, 37.57], [-7.35, -5.85, 36.7], [-9.11, -4.18, 35.81], [-10.91, -5.85, 34.83], [-8.51, -5.85, 33.8], [-10.29, -4.18, 32.85], [-7.9, -4.18, 31.89], [-9.67, -5.85, 30.95], [-7.24, -5.86, 29.94], [-9.06, -4.18, 28.99], [-6.6, -7.53, 28.09], [-8.34, -5.82, 27.29]], "largest_force_eV_per_A": 0.008}, "run_times": ["structure search with the learned potential PET-MAD and D3 (144 atoms): 205 s on 16 vCPUs (Intel Xeon).", "r²SCAN+rVV10 potentials and edges of a bulk crystal in our DFT code (7 atoms): 8 s on 16 vCPUs (AMD EPYC).", "HSE06 band edges of a bulk crystal in our DFT code (7 atoms): 9 s on 16 vCPUs (AMD EPYC).", "r²SCAN+rVV10 relaxation of a slab in our DFT code (144 atoms): 825 s on 16 vCPUs (Intel Xeon).", "r²SCAN+rVV10 single point of a slab in our DFT code, 3 runs (60 to 144 atoms): 26 to 243 s each on 16 vCPUs (Intel Xeon).", "r²SCAN+rVV10 relaxation of a slab in our DFT code, 2 runs (60 to 84 atoms): 65 to 68 s each on 16 vCPUs (Intel Xeon)."]}